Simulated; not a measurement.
{"property": "segregation of a dopant, solute or vacancy to a planar fault", "host": "HfN", "host_structure": "rock-salt", "fault": "coherent twin boundary through the cations on (1 1 1)", "guest": "Ga on a site of Hf", "series": ["Guests on sites of Hf at the coherent twin boundary through the cations on (1 1 1) in rock-salt HfN"], "definition": "A segregation energy is that of the cell with the guest at a site, less that with it at the reference, 7.9 Å from the fault's middle. A negative one means that the fault binds the guest. The crystal is mirrored across the boundary.", "method": "r²SCAN, with plane waves and PAW, in a fixed periodic cell of 252 sites, in which the faults lie 18 Å apart and the guest 9.6 Å from its images. The learned potential PET-MAD, which knows no charge, relaxed 12 starts, with the guest or its neighbours pushed off each site. r²SCAN relaxed every atom, from each ideal site, keeping each start's symmetry. The plane waves faded out smoothly about a cutoff of 510 eV, with Gaussian smearing of 0.2 eV, and energies are taken to zero width. It was relaxed on 3×3×1 k-points, and its energy is on 8×8×2. The DFT code's search for lower electronic states ran on each final structure, on the coarser mesh, and included magnetic ones. PBEsol and RPBE repeated the main sites as single points on r²SCAN's structures, at 480 and 480 eV. The structures were scaled by 0.995 for PBEsol and 1.011 for RPBE, which brings the pure host to that functional's own volume. There is no spin–orbit coupling, and no vibration or temperature. Neighbours are listed out to 2.76 Å, or to 1.22 times the nearest one's distance if that is more. The guest was also pushed 0.3 Å and relaxed again, at the twin's own site along the normal and both ways in the plane, and at the farthest site along the normal.", "known_errors": "These segregation energies haven't been checked against measurements. Wider or longer cells, or denser k-meshes, moved the energies of ten substitutional solutes in nonmagnetic elemental metals by 0.005 eV (5%) on average, and at most by 0.02. Larger cells weren't tried in compounds. A search with three times the starts and no symmetry changed one of 13 cases drawn at random, none of them an interstitial, by over 0.01 eV. That was Ni in TiN, by 0.06, which can leave its site in several directions. A metal's expansion is an estimate, corrected by the finer mesh's stress and a guessed stiffness, and can differ by 0.05 Å from its relaxed structure's.", "segregation_energy_on_the_site_nearest_the_fault's_middle_eV": {"r2SCAN": 0.745, "PBEsol": 0.807, "RPBE": 0.358}, "agreement": "The methods agree on the sign. They span 0.449, or 71% of their mean size.", "lowest_site_near_the_fault": {"height_ang": -2.65, "segregation_energy_eV": {"r2SCAN": -0.08, "PBEsol": -0.063, "RPBE": -0.048}}, "sites": [{"height_ang": 0.0, "segregation_energy_eV": {"r2SCAN": 0.745, "PBEsol": 0.807, "RPBE": 0.358}, "r2SCAN": {"without_the_guest": {"neighbours_ang": "6 N at 2.313", "bader_charge_e": 1.76}, "neighbours_ang": "6 N at 2.477", "move_off_the_site_ang": 0.0, "bader_charge_e": 0.38, "segregation_on_the_coarser_mesh_eV": 0.739}}, {"height_ang": -2.65, "segregation_energy_eV": {"r2SCAN": -0.08, "PBEsol": -0.063, "RPBE": -0.048}, "r2SCAN": {"without_the_guest": {"neighbours_ang": "3 N at 2.235, 3 N at 2.255", "bader_charge_e": 2.11}, "neighbours_ang": "3 N at 2.121, 3 N at 2.229", "move_off_the_site_ang": 0.04, "bader_charge_e": 1.63, "segregation_on_the_coarser_mesh_eV": -0.072}}, {"height_ang": -5.28, "segregation_energy_eV": {"r2SCAN": -0.007}, "r2SCAN": {"without_the_guest": {"neighbours_ang": "3 N at 2.259, 3 N at 2.279", "bader_charge_e": 2.0}, "neighbours_ang": "3 N at 2.167, 3 N at 2.203", "move_off_the_site_ang": 0.02, "bader_charge_e": 1.59, "segregation_on_the_coarser_mesh_eV": -0.086}}, {"height_ang": -7.87, "role": "the reference", "stands_at_eV": 0.0, "r2SCAN": {"without_the_guest": {"neighbours_ang": "3 N at 2.257, 3 N at 2.265", "bader_charge_e": 2.03}, "neighbours_ang": "3 N at 2.174, 3 N at 2.184", "move_off_the_site_ang": 0.02, "bader_charge_e": 1.59}}], "change_in_the_fault's_energy_for_each_percent_of_those_sites_mJ_per_m2": {"about": "It's an estimate for dilute guests spread at random, with no segregation. One part sums the energies on the 3 atomic planes of Hf nearest the fault, and is uncertain by about 0.4, from the reference alone. The other is from the fault's own stress, as each per cent changes the lattice by −0.034%, taken as alike along all axes.", "r2SCAN": 8.5, "its_parts": {"from_the_sites": 10.6, "from_the_lattice": -2.1}}, "relaxation_volume_at_the_reference_from_the_cell's_pressure_r2SCAN_ang3": -2.3, "clean_fault_r2SCAN": {"energy_mJ_per_m2": -98.4, "expansion_along_the_normal_ang": 0.09, "volume_for_each_site_ang3": 11.64}, "perfect_crystal_r2SCAN": {"space_group": "Fm-3m (225)", "unstrained_cell_to_which_the_indices_refer": {"a_ang": 4.526, "b_ang": 4.526, "c_ang": 4.526, "alpha": 90.0, "beta": 90.0, "gamma": 90.0}, "bulk_modulus_at_fixed_shape_and_sites_GPa": 282}, "structures_r2SCAN": {"about": "The atoms are those nearest the guest, in Å from it, with z along the fault's normal.", "cell_ang": [[9.6, 0.0, 0.0], [-4.8, 8.314, 0.0], [0.0, 0.0, 36.737]], "at_a_height_of_0.0_ang": ["Ga 0.000 0.000 0.000", "N -1.722 -0.994 -1.477", "N -1.722 -0.994 1.477", "N 0.000 1.989 -1.477", "N 0.000 1.988 1.477", "N 1.722 -0.994 -1.477", "N 1.722 -0.994 1.477", "Hf 1.578 0.911 -2.599", "Hf 0.000 -1.822 -2.599", "Hf -1.578 0.911 -2.599", "Hf 1.579 0.911 2.600", "Hf 0.000 -1.823 2.600", "Hf -1.579 0.911 2.600", "Hf 1.573 2.770 0.000", "Hf -1.612 -2.747 0.000", "Hf 3.185 -0.022 0.000", "Hf 1.612 -2.747 0.000", "Hf -3.185 -0.022 0.000", "Hf -1.573 2.770 0.000", "N 3.196 1.845 -1.390", "N 3.195 1.845 1.390", "N 0.000 -3.690 -1.390", "N 0.000 -3.690 1.390", "N -3.196 1.845 -1.390", "N -3.195 1.845 1.390", "N 0.000 0.000 -3.946", "N 0.000 0.000 3.946"], "at_the_reference": ["Ga 0.000 0.000 0.000", "N 1.537 0.887 1.257", "N 0.000 -1.774 1.257", "N -1.537 0.887 1.257", "N -1.549 -0.894 -1.253", "N 0.000 1.788 -1.253", "N 1.549 -0.894 -1.253", "Hf 1.602 0.925 -2.608", "Hf 0.000 -1.850 -2.608", "Hf -1.602 0.925 -2.608", "Hf -1.594 -0.920 2.620", "Hf 0.000 1.841 2.620", "Hf 1.594 -0.920 2.620", "Hf 1.606 2.785 0.020", "Hf -1.609 -2.783 0.020", "Hf 3.215 -0.001 0.020", "Hf 1.609 -2.783 0.020", "Hf -3.215 -0.001 0.020", "Hf -1.606 2.785 0.020", "N 0.000 0.000 -3.881", "N 3.188 1.840 -1.288", "N 0.000 -3.681 -1.288", "N -3.188 1.840 -1.288", "N 3.189 -1.841 1.307", "N 0.000 3.683 1.307", "N -3.189 -1.841 1.307", "N 0.000 0.000 3.934"]}, "run_times": ["r²SCAN relaxation of the perfect crystal, in the DFT code (2 atoms): 21 s on 8 vCPUs (AMD EPYC).", "a search of a boundary's structures on the learned potential PET-MAD (28 atoms): 53 s on 16 vCPUs (AMD EPYC).", "r²SCAN relaxation of a fault, with single points of it and of the perfect crystal, in the DFT code (28 atoms): 845 s on 16 vCPUs (AMD EPYC).", "a search of a guest's sites and forms on the learned potential PET-MAD (252 atoms): 133 s on 16 vCPUs (AMD EPYC).", "r²SCAN runs of the wide cell without a guest, in the DFT code, 2 runs (252 atoms): 237 to 1,404 s each on 16 vCPUs (AMD EPYC, Intel Xeon).", "r²SCAN relaxation and single point of a guest at one site, in the DFT code, 8 runs (252 atoms): 91 to 137 s each on one H100.", "PBEsol search for the perfect crystal's volume, in the DFT code (2 atoms): 9 s on 8 vCPUs (AMD EPYC).", "PBEsol single points on r²SCAN's structures, in the DFT code, 3 runs (252 atoms): 55 to 75 s each on one H100.", "RPBE search for the perfect crystal's volume, in the DFT code (2 atoms): 13 s on 8 vCPUs (AMD EPYC).", "RPBE single points on r²SCAN's structures, in the DFT code, 3 runs (252 atoms): 57 to 73 s each on one H100."]}